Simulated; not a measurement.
{"material": "P6₃/mmc Ru(0001) on Fm-3m ZrO₂(111)", "family": "metals on semiconductors and insulators", "design": {"substrate": "ZrO2 Fm-3m", "film": "Ru", "fit": 1}, "method": "One abrupt interface between two stoichiometric slabs in vacuum, at 0 K, with the film strained to the substrate. Indices are on the axes of each space group's standard setting. Each crystal was relaxed beforehand in r²SCAN+rVV10 in VASP. The learned potential PET-MAD ranked its faces and endings, and with D3 chose the arrangement, and but for magnetic metals and some other magnets set the film's thinning and inner displacements and each slab's far face, which DFT holds as they are. r²SCAN+rVV10 in our DFT code (PAW, 480 eV, dipole correction) relaxed up to 6 Å on each side of the interface, and the same atoms of each slab alone, for up to three pairs of endings. The values are those of the pair with the highest work of separation less the cost of its two cuts, which is the potential's less what the bare slabs gain in DFT. Band edges are those of the unstrained bulk crystals in HSE06, plus any spin–orbit shift from r²SCAN in VASP, lined up by the atoms' potentials in each slab's middle, and followed to the interface along any field there.", "check_against_measurements": {"summary": "The barriers were compared with published measurements on 249 pairs, whatever face was measured and with a pair's two barriers related by its measured gap, and were 0.45 eV off for electrons and 0.53 for holes (root mean square), with the largest misses on wide gaps. Their differences between two substrates under one metal beat predicting none, though for electrons only narrowly without the gaps of over 5 eV, but those between two metals on one substrate didn't: they were 0.44 eV off against 0.38, though 70% of those measured at 0.2 eV or more had the right sign. The works were compared with those of 62 pairs, mostly from liquid drops on ceramics or glass and then raised by 28% (the median by which the solid metals' calculated surface energies exceed their liquids' measured surface tensions), and were 0.76 J/m² too high on average, most of all on nitrides, SiC and diamond, and their differences were worse than predicting none (1.04 against 0.54 J/m²). The dipole is unchecked. Where two metals' barriers were calculated to differ by 0.65 eV or more, the measured difference was typically a third of that, so a ranking of metals is the calculation's, and may not hold in real contacts. The 25 electron barriers that were calculated at 0.6 eV or less, with 1.5 eV or more for holes, were 0.5 eV too low on average. About a fifth of the library was added after this comparison: most of its magnets, ordered alloys and semimetals, every crystal of over 24 atoms, and those with Pr, Nd or a noble gas. Eleven electron barriers with those metals, seven of them Cr's, were then 0.77 eV off, or 0.43 without Cr on BN, which was 2.2 eV too low. Three more were stopped unfinished.", "properties": {"electron barrier": {"bar": "missed, with an error in a change of substrate of 0.63 eV, against a bar of 0.40 and 1.31 for predicting no change", "least_change_taken_as_resolved": "0.65 eV"}, "hole barrier": {"bar": "missed, with an error in a change of substrate of 0.80 eV, against a bar of 0.40 and 1.71 for predicting no change", "least_change_taken_as_resolved": "0.8 eV"}}, "failed": {"a barrier's change between two metals on one substrate": "an error of 0.44 eV, against a bar of 0.40 and 0.38 for predicting no change", "work of separation": "an error in a change of 1.04 J/m², against a bar of 0.45 and 0.54 for predicting no change"}}, "known_limit": "Against measurements of liquid metals on crystals with a gap, this method's works of separation did worse than predicting no change. They are those of ideal, clean faces, and can be many times the measured ones, above all on diamond, SiC and nitrides. Our DFT code often warns that a k-mesh, which is shifted off Γ, lacks the crystal's symmetry. For 107 bulk crystals with that warning, the HSE06 gaps were within 0.1 eV of VASP's. Its effect on the slabs is untested.", "warnings": ["Nothing tests how far the two crystals would react in time, or whether this interface could be grown. Other faces, endings or oxygen contents can give very different values."], "substrate": {"formula": "ZrO2", "space_group": "Fm-3m", "lattice_lengths_A": [5.081, 5.081, 5.081], "face": "(111)", "cells_in_the_ending": 1, "outer_planes_before_relaxing": "O, Zr at 0.7 Å, O at 1.5 Å, O at 2.9 Å", "on_the_relaxed_bare_face": "each element's outermost atom lies at a depth of 0.0 Å for O and 0.8 Å for Zr", "hse06_gap_eV": 5.0, "r2scan_rvv10_gap_without_spin_orbit_coupling_eV": 3.89, "spin_orbit_coupling_included": true, "bare_ionisation_energy_eV": 7.88, "bare_electron_affinity_eV": 2.88}, "film": {"formula": "Ru", "space_group": "P6_3/mmc", "lattice_lengths_A": [2.699, 2.699, 4.267], "face": "(0001)", "cells_in_the_ending": 1, "outer_planes_before_relaxing": "Ru, Ru at 2.1 Å", "note": "The lattice lengths are the unstrained crystal's, and the bare levels the strained film's.", "bare_work_function_eV": 5.12}, "fit": "7 cells of Ru(0001) on 4 of ZrO₂(111), with [41-50] along [10-1], in 44.7 Å² and 126 atoms; the film is strained by +0.6% and +0.6% in the plane and −0.1% along its normal", "values": {"electron_barrier_eV": 1.41, "hole_barrier_eV": 3.58, "work_of_separation_J_per_m2": 1.49, "shortest_distance_across_A": 2.17, "interface_dipole_eV": 0.82}, "standard_errors": {}, "definitions": {"electron_barrier_eV": "The substrate's conduction edge less the Fermi level.", "hole_barrier_eV": "The Fermi level less the substrate's valence edge.", "work_of_separation_J_per_m2": "The energy to part the interface into two relaxed slabs, with the film still strained.", "shortest_distance_across_A": "The shortest distance between an atom of the substrate and one of the film.", "interface_dipole_eV": "How far joining raises the film's levels against the substrate's, from where a common vacuum level puts them."}, "search": ["the learned potential PET-MAD, with D3's dispersion, relaxed 32 placings, and has a work of separation of 1.72 J/m² for this one", "ZrO₂ ends, before relaxing and in one cell of its face, in O, Zr at 0.7 Å, O at 1.5 Å, O at 2.9 Å", "Ru ends, before relaxing and in one cell of its face, in Ru, Ru at 2.1 Å"], "other_endings": [], "bonding": "shortest distance across 2.17 Å (Ru–O, the film's atom first); contacts within 1.17 times their covalent radii and 0.7 Å of both atoms' shortest: Ru–O 13.4 per nm² at 2.17–2.29 Å, Ru–Zr 13.4 per nm² at 2.91–3.50 Å", "structure": {"cell_A": [[7.185, 0.0, 0.0], [-3.593, 6.223, 0.0], [0.0, 0.0, 44.8]], "symbols": "O Zr O O Zr O O Zr O O Zr O O Zr O O Zr O O Zr O O Zr O O Zr O O Zr O O Zr O O Zr O O Zr O O Zr O O Zr O O Zr O O Zr O O Zr O O Zr O O Zr O O Zr O O Zr O O Zr O O Zr O O Zr O O Zr O O Zr O O Zr O Ru Ru Ru Ru Ru Ru Ru Ru Ru Ru Ru Ru Ru Ru Ru Ru Ru Ru Ru Ru Ru Ru Ru Ru Ru Ru Ru Ru Ru Ru Ru Ru Ru Ru Ru Ru Ru Ru Ru Ru Ru Ru", "substrate_atoms": 84, "positions_from_the_learned_potential_A": [[0.0, 2.07, 6.59], [3.59, 6.21, 7.38], [1.8, 1.04, 8.12], [3.59, 6.22, 9.53], [1.79, 1.03, 10.28], [0.0, 2.07, 11.01], [1.8, 1.04, 12.48], [0.0, 2.07, 13.21], [-0.0, 0.0, 13.94], [0.0, 2.07, 15.41], [-0.0, 0.0, 16.14], [1.8, 1.04, 16.88], [-0.0, 0.0, 18.34], [1.8, 1.04, 19.08], [0.0, 2.07, 19.81], [1.73, 1.0, 21.28], [0.0, 2.07, 21.99], [-3.59, 6.22, 22.88], [-0.01, 2.3, 24.16], [3.59, 6.22, 24.95], [1.65, 1.03, 25.59], [-1.79, 5.19, 6.59], [5.39, 3.1, 7.38], [0.0, 4.15, 8.12], [5.39, 3.11, 9.53], [-0.0, 4.15, 10.28], [-1.8, 5.18, 11.01], [-0.0, 4.15, 12.48], [-1.8, 5.19, 13.21], [5.39, 3.11, 13.94], [-1.8, 5.19, 15.41], [-1.8, 3.11, 16.14], [-0.0, 4.15, 16.88], [-1.8, 3.11, 18.34], [-0.0, 4.15, 19.08], [-1.8, 5.19, 19.81], [0.0, 4.15, 21.37], [-1.8, 5.18, 21.99], [5.28, 3.06, 22.73], [-1.59, 5.09, 24.18], [5.37, 3.11, 24.9], [0.01, 4.14, 26.09], [3.6, 2.07, 6.59], [-0.0, 6.21, 7.38], [5.39, 1.04, 8.12], [0.0, 6.22, 9.53], [5.38, 1.03, 10.28], [3.59, 2.07, 11.01], [5.39, 1.04, 12.48], [3.59, 2.07, 13.21], [3.59, 0.0, 13.94], [3.59, 2.07, 15.41], [3.59, 0.0, 16.14], [5.39, 1.04, 16.88], [3.59, 0.0, 18.34], [5.39, 1.04, 19.08], [3.59, 2.07, 19.81], [5.46, 1.0, 21.28], [3.59, 2.07, 21.94], [3.59, 0.12, 22.72], [3.6, 2.07, 24.36], [3.61, 0.03, 24.91], [5.48, 0.93, 25.59], [1.8, 5.19, 6.59], [1.79, 3.1, 7.38], [3.59, 4.15, 8.12], [1.8, 3.11, 9.53], [3.59, 4.15, 10.28], [1.8, 5.18, 11.01], [3.59, 4.15, 12.48], [1.8, 5.19, 13.21], [1.8, 3.11, 13.94], [1.8, 5.19, 15.41], [1.8, 3.11, 16.14], [3.59, 4.15, 16.88], [1.8, 3.11, 18.34], [3.59, 4.15, 19.08], [1.8, 5.19, 19.81], [3.59, 4.23, 21.27], [1.8, 5.18, 21.99], [1.9, 3.05, 22.73], [1.6, 5.07, 24.17], [1.81, 3.09, 24.9], [3.65, 4.27, 25.58], [3.08, 3.56, 38.21], [1.54, 3.85, 36.17], [3.08, 3.56, 34.02], [1.54, 3.85, 31.91], [3.08, 3.57, 29.77], [1.5, 3.83, 27.74], [0.51, 2.67, 38.21], [-1.03, 2.96, 36.17], [0.51, 2.67, 34.02], [-1.03, 2.96, 31.91], [0.52, 2.64, 29.78], [-1.02, 3.0, 27.75], [2.57, 0.89, 38.21], [1.03, 1.19, 36.17], [2.57, 0.89, 34.02], [1.02, 1.18, 31.91], [2.55, 0.88, 29.77], [1.11, 1.18, 27.66], [5.13, 1.78, 38.21], [3.59, 2.07, 36.17], [5.13, 1.78, 34.02], [3.59, 2.07, 31.92], [5.14, 1.77, 29.77], [3.59, 2.07, 27.77], [0.0, 0.0, 38.21], [5.65, 0.3, 36.17], [-3.59, 6.22, 34.02], [5.66, 0.29, 31.91], [3.59, 6.22, 29.7], [5.61, 0.38, 27.66], [-1.54, 4.45, 38.21], [4.11, 4.74, 36.17], [-1.54, 4.44, 34.02], [4.1, 4.75, 31.91], [-1.57, 4.45, 29.78], [4.06, 4.67, 27.65], [1.03, 5.34, 38.21], [-0.51, 5.63, 36.17], [1.03, 5.33, 34.02], [-0.51, 5.63, 31.91], [1.05, 5.36, 29.78], [-0.48, 5.61, 27.74]], "relaxed_positions_A": [[0.0, 2.07, 6.59], [3.59, 6.21, 7.38], [1.8, 1.04, 8.12], [3.59, 6.22, 9.53], [1.79, 1.03, 10.28], [0.0, 2.07, 11.01], [1.8, 1.04, 12.48], [0.0, 2.07, 13.21], [0.0, 0.0, 13.94], [0.0, 2.07, 15.41], [0.0, 0.0, 16.14], [1.8, 1.04, 16.88], [0.0, 0.0, 18.34], [1.8, 1.04, 19.08], [0.0, 2.07, 19.81], [1.71, 0.99, 21.25], [-0.0, 2.08, 22.02], [-3.58, 6.22, 22.88], [-0.02, 2.32, 24.17], [3.59, 6.22, 24.95], [1.64, 1.03, 25.57], [-1.79, 5.19, 6.59], [5.39, 3.1, 7.38], [0.0, 4.15, 8.12], [5.39, 3.11, 9.53], [-0.0, 4.15, 10.28], [-1.8, 5.18, 11.01], [0.0, 4.15, 12.48], [-1.8, 5.19, 13.21], [5.39, 3.11, 13.94], [-1.8, 5.19, 15.41], [-1.8, 3.11, 16.14], [0.0, 4.15, 16.88], [-1.8, 3.11, 18.34], [0.0, 4.15, 19.08], [-1.8, 5.19, 19.81], [0.0, 4.15, 21.35], [-1.79, 5.18, 22.02], [5.28, 3.06, 22.69], [-1.57, 5.07, 24.18], [5.36, 3.11, 24.97], [0.03, 4.15, 26.09], [3.6, 2.07, 6.59], [-0.0, 6.21, 7.38], [5.39, 1.04, 8.12], [0.0, 6.22, 9.53], [5.38, 1.03, 10.28], [3.59, 2.07, 11.01], [5.39, 1.04, 12.48], [3.59, 2.07, 13.21], [3.59, 0.0, 13.94], [3.59, 2.07, 15.41], [3.59, 0.0, 16.14], [5.39, 1.04, 16.88], [3.59, 0.0, 18.34], [5.39, 1.04, 19.08], [3.59, 2.07, 19.81], [5.47, 0.99, 21.26], [3.59, 2.07, 21.98], [3.59, 0.12, 22.7], [3.6, 2.07, 24.37], [3.6, 0.02, 24.96], [5.48, 0.91, 25.59], [1.8, 5.19, 6.59], [1.79, 3.1, 7.38], [3.59, 4.15, 8.12], [1.8, 3.11, 9.53], [3.59, 4.15, 10.28], [1.8, 5.18, 11.01], [3.59, 4.15, 12.48], [1.8, 5.19, 13.21], [1.8, 3.11, 13.94], [1.8, 5.19, 15.41], [1.8, 3.11, 16.14], [3.59, 4.15, 16.88], [1.8, 3.11, 18.34], [3.59, 4.15, 19.08], [1.8, 5.19, 19.81], [3.59, 4.24, 21.25], [1.79, 5.18, 22.02], [1.9, 3.04, 22.71], [1.59, 5.06, 24.17], [1.81, 3.09, 24.95], [3.65, 4.29, 25.58], [3.09, 3.56, 38.23], [1.55, 3.85, 36.18], [3.09, 3.56, 34.04], [1.55, 3.85, 31.9], [3.08, 3.56, 29.78], [1.5, 3.83, 27.76], [0.52, 2.67, 38.23], [-1.02, 2.96, 36.18], [0.52, 2.67, 34.04], [-1.02, 2.96, 31.9], [0.53, 2.65, 29.8], [-1.03, 3.0, 27.76], [2.57, 0.89, 38.23], [1.03, 1.19, 36.18], [2.57, 0.89, 34.04], [1.03, 1.17, 31.9], [2.57, 0.88, 29.78], [1.12, 1.17, 27.68], [5.14, 1.78, 38.23], [3.6, 2.07, 36.18], [5.14, 1.78, 34.04], [3.6, 2.07, 31.9], [5.14, 1.78, 29.78], [3.6, 2.08, 27.78], [0.01, 0.0, 38.23], [5.65, 0.3, 36.18], [-3.58, 6.22, 34.04], [5.67, 0.3, 31.9], [3.6, 6.22, 29.73], [5.62, 0.37, 27.69], [-1.53, 4.45, 38.23], [4.11, 4.74, 36.18], [-1.53, 4.44, 34.04], [4.1, 4.75, 31.9], [-1.55, 4.44, 29.8], [4.06, 4.67, 27.68], [1.03, 5.34, 38.23], [-0.51, 5.63, 36.18], [1.03, 5.33, 34.04], [-0.5, 5.63, 31.9], [1.04, 5.35, 29.8], [-0.47, 5.61, 27.76]], "largest_force_eV_per_A": 0.019}, "run_times": ["structure search with the learned potential PET-MAD and D3 (126 atoms): 263 s on 16 vCPUs (AMD EPYC).", "r²SCAN+rVV10 potentials and edges of a bulk crystal in our DFT code (3 atoms): 3 s on 16 vCPUs (AMD EPYC).", "HSE06 band edges of a bulk crystal in our DFT code (3 atoms): 7 s on 16 vCPUs (Intel Xeon).", "r²SCAN+rVV10 relaxation of a slab in our DFT code, 3 runs (42 to 126 atoms): 68 to 950 s each on 16 vCPUs (AMD EPYC, Intel Xeon).", "r²SCAN+rVV10 single point of a slab in our DFT code (126 atoms): 249 s on 60 vCPUs (Intel Xeon).", "r²SCAN+rVV10 single point of a slab in our DFT code, 2 runs (42 to 84 atoms): 53 to 105 s each on 16 vCPUs (AMD EPYC)."]}